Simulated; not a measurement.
{"material": "Pmc2₁ AlGaN₂(100) [wurtzite (11-20)] on Pm-3m LaAlO₃(100)", "family": "junctions of semiconductors and insulators", "design": {"substrate": "LaAlO3 Pm-3m", "film": "AlGaN2", "fit": 1}, "method": "One abrupt interface between two stoichiometric slabs in vacuum, at 0 K, with the film strained to the substrate. Indices are on the axes of each space group's standard setting. Each crystal was relaxed beforehand in r²SCAN+rVV10 in VASP. The learned potential PET-MAD ranked its faces and endings, and with D3 chose the arrangement, and but for magnetic metals and some other magnets set the film's thinning and inner displacements and each slab's far face, which DFT holds as they are. r²SCAN+rVV10 in our DFT code (PAW, 480 eV, dipole correction) relaxed up to 6 Å on each side of the interface, and the same atoms of each slab alone, for up to three pairs of endings. The values are those of the pair with the highest work of separation less the cost of its two cuts, which is the potential's less what the bare slabs gain in DFT. Band edges are those of the unstrained bulk crystals in HSE06, plus any spin–orbit shift from r²SCAN in VASP, lined up by the atoms' potentials in each slab's middle, and followed to the interface along any field there.", "check_against_measurements": {"summary": "The valence offsets were compared with published measurements on 103 pairs, whatever face was measured, and the conduction offsets on 40, many of them derived from measured gaps. They were 0.91 and 0.93 eV off (root mean square). Half of the valence offsets were within 0.38 eV, but 19 missed by over 1 eV, and the worst by 3.9 eV. Sorted afterwards, those with a face that is said to be made neutral by a partly filled plane, or with a warning of a field, did no better than predicting no change, and those with a gap of over 6 eV were about 1.2 eV off. The work and the dipole are unchecked. About a fifth of the library was added after this comparison: most of its magnets, ordered alloys and semimetals, every crystal of over 24 atoms, and those with Pr, Nd or a noble gas.", "properties": {"valence offset": {"bar": "missed, with a mean error in a change of 0.92 eV, against a bar of 0.35 and 1.76 for predicting no change", "least_change_taken_as_resolved": "0.95 eV"}, "conduction offset": {"bar": "missed, with a mean error in a change of 0.70 eV, against a bar of 0.35 and 1.42 for predicting no change", "least_change_taken_as_resolved": "0.95 eV"}}}, "warnings": ["Under this face, AlGaN₂'s ordered cell has planes with unlike shares of Ga and Al, where a random alloy's are alike. So its bare levels and the values belong to this ordering and ending, and needn't be the alloy's.", "AlGaN₂ is a small ordered cell, which stands for a crystal whose mixed atoms are usually disordered. Its gap and band edges may differ from a random one's by a few tenths of an eV.", "Nothing tests how far the two crystals would react in time, or whether this interface could be grown. Other faces, endings or oxygen contents can give very different values."], "caution": "Some of these results are doubtful; see the notes after them.", "substrate": {"formula": "LaAlO3", "space_group": "Pm-3m", "lattice_lengths_A": [3.775, 3.775, 3.775], "face": "(100)", "cells_in_the_ending": 4, "outer_planes_before_relaxing": "Al₄O₇, La₄O₄ at 1.9 Å", "on_the_relaxed_bare_face": "each element's outermost atom lies at a depth of 0.0 Å for O, 0.1 Å for Al and 1.9 Å for La", "hse06_gap_eV": 4.87, "r2scan_rvv10_gap_without_spin_orbit_coupling_eV": 4.0, "spin_orbit_coupling_included": true, "bare_ionisation_energy_eV": 7.07, "bare_electron_affinity_eV": 2.2}, "film": {"formula": "AlGaN2", "space_group": "Pmc2_1", "lattice_lengths_A": [3.141, 5.435, 5.088], "face": "(100)", "cells_in_the_ending": 1, "outer_planes_before_relaxing": "Al₂N₂, Ga₂N₂ at 1.6 Å", "on_the_relaxed_bare_face": "each element's outermost atom lies at a depth of 0.0 Å for N, 0.2 Å for Al and 1.5 Å for Ga", "note": "The lattice lengths are the unstrained crystal's, and the bare levels the strained film's.", "hse06_gap_eV": 4.39, "r2scan_rvv10_gap_without_spin_orbit_coupling_eV": 3.55, "spin_orbit_coupling_included": true, "bare_ionisation_energy_eV": 6.76, "bare_electron_affinity_eV": 2.37}, "fit": "2 cells of AlGaN₂(100) on 4 of LaAlO₃(100), with [011] along [010], in 57.0 Å² and 196 atoms; the film is strained by +4.9% and −1.8% in the plane and −0.4% along its normal", "values": {"valence_offset_eV": 1.79, "conduction_offset_eV": 1.31, "work_of_separation_J_per_m2": 3.11, "shortest_distance_across_A": 1.84, "interface_dipole_eV": 1.48, "alignment": "staggered (type II), with the lower conduction edge in LaAlO₃ and the higher valence edge in AlGaN₂"}, "standard_errors": {}, "definitions": {"valence_offset_eV": "The film's valence edge less the substrate's.", "conduction_offset_eV": "The film's conduction edge less the substrate's.", "work_of_separation_J_per_m2": "The energy to part the interface into two relaxed slabs, with the film still strained.", "shortest_distance_across_A": "The shortest distance between an atom of the substrate and one of the film.", "interface_dipole_eV": "How far joining raises the film's levels against the substrate's, from where a common vacuum level puts them."}, "search": ["the learned potential PET-MAD, with D3's dispersion, relaxed 64 placings of 6 pairs of endings, and has a work of separation of 3.23 J/m² for this one", "LaAlO₃(100) is made neutral by a partly filled outer plane, and ends, before relaxing and in 4 cells of its face, in Al₄O₇, La₄O₄ at 1.9 Å", "AlGaN₂ ends, before relaxing and in one cell of its face, in Al₂N₂, Ga₂N₂ at 1.6 Å", "AlGaN₂'s indices are on its ordered cell's axes, and its (100) is the (11-20) face of its parent wurtzite"], "other_endings": ["in the same DFT with LaAlO₃ ending in O, La₄O₄ at 1.9 Å, which ranks 0.43 J/m² behind: valence offset +1.92 eV, conduction offset +1.44 eV, dipole +2.47 eV and work of separation 2.67 J/m², with a bare ionisation energy of 6.21 eV for LaAlO₃ and Al–O nearest across (its joined cell's furthest atom, of O, moved 0.68 Å)", "in the same DFT with AlGaN₂ ending in Ga₂N₂, Al₂N₂ at 1.6 Å, which ranks 0.49 J/m² behind: valence offset +0.95 eV, conduction offset +0.47 eV, dipole +0.93 eV and work of separation 2.62 J/m², with a bare ionisation energy of 7.05 eV for AlGaN₂ and N–Al nearest across (its joined cell's furthest atom, of O, moved 0.73 Å)"], "bonding": "shortest distance across 1.84 Å (N–Al, the film's atom first); contacts within 1.17 times their covalent radii and 0.7 Å of both atoms' shortest: N–Al 7.0 per nm² at 1.84–1.88 Å, Al–O 7.0 per nm² at 1.90–1.97 Å", "structure": {"cell_A": [[7.55, 0.0, 0.0], [0.0, 7.55, 0.0], [0.0, 0.0, 50.4]], "symbols": "O La O La O La O La O Al O O Al O O Al O O Al O O La O La O La O La O Al O O Al O O Al O O Al O O La O La O La O La O Al O O Al O O Al O O Al O O La O La O La O La O Al O O Al O O Al O O Al O O La O La O La O La O Al O O Al O Al O O Al O O Ga Ga N N Al Al N N Ga Ga N N Al Al N N Ga Ga N N Al Al N N Ga Ga N N Al Al N N Ga Ga N N Al Al N N Ga Ga N N Al Al N N Ga Ga N N Al Al N N Ga Ga N N Al Al N N Ga Ga N N Al Al N N Ga Ga N N Al Al N N Ga Ga N N Al Al N N Ga Ga N N Al Al N N", "substrate_atoms": 100, "positions_from_the_learned_potential_A": [[5.66, 3.78, 6.58], [7.52, 7.55, 8.16], [5.66, 6.03, 8.04], [7.4, 3.78, 7.88], [5.66, 1.52, 8.04], [3.81, 7.55, 8.16], [1.88, 5.67, 7.89], [3.93, 3.77, 7.88], [1.89, 1.88, 7.89], [5.66, 5.68, 9.9], [7.55, 5.67, 9.88], [5.66, 7.55, 10.16], [5.66, 1.86, 9.9], [7.55, 1.87, 9.87], [5.66, 3.77, 9.67], [1.89, 5.62, 9.82], [3.77, 5.67, 9.87], [1.89, 0.0, 9.86], [1.89, 1.93, 9.82], [3.77, 1.87, 9.87], [1.89, 3.77, 9.96], [0.03, 0.0, 11.79], [5.66, 5.54, 11.77], [0.01, 3.78, 11.76], [5.66, 2.01, 11.77], [3.74, 0.0, 11.79], [1.89, 5.69, 11.77], [3.76, 3.78, 11.76], [1.89, 1.85, 11.77], [5.66, 5.66, 13.66], [0.0, 5.66, 13.66], [5.66, 0.0, 13.66], [5.66, 1.89, 13.66], [0.0, 1.89, 13.66], [5.66, 3.77, 13.66], [1.89, 5.66, 13.66], [3.77, 5.66, 13.66], [1.89, 0.0, 13.66], [1.89, 1.89, 13.66], [3.77, 1.89, 13.66], [1.89, 3.77, 13.66], [0.0, 0.0, 15.55], [5.66, 5.66, 15.55], [0.0, 3.77, 15.55], [5.66, 1.89, 15.55], [3.77, 0.0, 15.55], [1.89, 5.66, 15.55], [3.77, 3.77, 15.55], [1.89, 1.89, 15.55], [5.66, 5.66, 17.43], [0.0, 5.66, 17.43], [5.66, 0.0, 17.43], [5.66, 1.89, 17.43], [0.0, 1.89, 17.43], [5.66, 3.77, 17.43], [1.89, 5.66, 17.43], [3.77, 5.66, 17.43], [1.89, 0.0, 17.43], [1.89, 1.89, 17.43], [3.77, 1.89, 17.43], [1.89, 3.77, 17.43], [0.0, 0.0, 19.32], [5.66, 5.66, 19.32], [0.0, 3.77, 19.32], [5.66, 1.89, 19.32], [3.77, 0.0, 19.32], [1.89, 5.66, 19.32], [3.77, 3.77, 19.32], [1.89, 1.89, 19.32], [5.68, 5.63, 21.22], [0.01, 5.7, 21.23], [5.64, 7.55, 21.28], [5.64, 1.92, 21.19], [7.55, 1.87, 21.27], [5.7, 3.77, 21.1], [1.88, 5.7, 21.2], [3.77, 5.64, 21.25], [1.91, 7.54, 21.1], [1.91, 1.85, 21.2], [3.77, 1.9, 21.13], [1.86, 3.79, 21.29], [7.54, 0.12, 23.09], [5.66, 5.39, 23.19], [0.06, 3.74, 23.07], [5.42, 2.05, 23.11], [3.86, 0.05, 23.06], [1.92, 5.93, 23.28], [3.74, 3.78, 23.05], [2.03, 1.65, 23.12], [5.83, 5.62, 25.07], [7.5, 5.0, 25.32], [5.77, 7.42, 24.59], [5.62, 1.95, 25.02], [7.44, 2.09, 24.62], [1.6, 5.75, 25.09], [4.93, 3.83, 25.27], [1.16, 7.53, 25.32], [1.91, 1.9, 25.03], [3.7, 1.23, 25.27], [2.06, 3.72, 24.59], [2.85, 2.03, 43.65], [1.98, 6.67, 43.65], [4.0, 3.46, 43.82], [3.4, 0.27, 43.82], [3.86, 4.57, 42.34], [0.75, 3.91, 42.34], [5.23, 5.95, 42.32], [2.13, 5.28, 42.32], [2.63, 2.05, 40.72], [2.01, 6.45, 40.72], [4.02, 3.51, 40.74], [3.47, 0.29, 40.74], [3.88, 4.57, 39.17], [0.75, 3.93, 39.17], [5.24, 5.96, 39.18], [2.14, 5.29, 39.18], [2.63, 2.06, 37.62], [2.01, 6.45, 37.62], [4.02, 3.5, 37.62], [3.46, 0.3, 37.62], [3.89, 4.57, 36.05], [0.75, 3.93, 36.05], [5.25, 5.96, 36.05], [2.15, 5.3, 36.05], [2.63, 2.06, 34.49], [2.01, 6.45, 34.49], [4.02, 3.5, 34.49], [3.46, 0.3, 34.49], [3.89, 4.57, 32.92], [0.75, 3.93, 32.92], [5.25, 5.96, 32.92], [2.15, 5.3, 32.92], [2.63, 2.06, 31.36], [2.02, 6.45, 31.36], [4.04, 3.5, 31.36], [3.46, 0.31, 31.36], [3.9, 4.57, 29.81], [0.74, 3.95, 29.8], [5.24, 5.98, 29.8], [2.15, 5.28, 29.8], [2.62, 2.08, 28.26], [2.06, 6.45, 28.23], [4.06, 3.46, 28.26], [3.43, 0.33, 28.25], [3.98, 4.53, 26.74], [0.79, 3.97, 26.75], [5.11, 6.02, 26.74], [2.25, 5.23, 26.72], [6.62, 5.8, 43.65], [5.75, 2.89, 43.65], [0.22, 7.23, 43.82], [7.18, 4.04, 43.82], [0.09, 0.8, 42.34], [4.53, 0.13, 42.34], [1.46, 2.17, 42.32], [5.9, 1.5, 42.32], [6.4, 5.83, 40.72], [5.78, 2.68, 40.72], [0.24, 7.29, 40.74], [7.24, 4.07, 40.74], [0.11, 0.79, 39.17], [4.52, 0.16, 39.17], [1.46, 2.18, 39.18], [5.91, 1.51, 39.18], [6.4, 5.83, 37.62], [5.79, 2.68, 37.62], [0.25, 7.28, 37.62], [7.24, 4.08, 37.62], [0.11, 0.79, 36.05], [4.52, 0.16, 36.05], [1.47, 2.18, 36.05], [5.92, 1.52, 36.05], [6.4, 5.83, 34.49], [5.79, 2.68, 34.49], [0.25, 7.28, 34.49], [7.24, 4.08, 34.49], [0.11, 0.79, 32.92], [4.52, 0.16, 32.92], [1.47, 2.18, 32.92], [5.92, 1.52, 32.92], [6.4, 5.84, 31.36], [5.8, 2.68, 31.36], [0.26, 7.28, 31.36], [7.23, 4.08, 31.36], [0.13, 0.78, 29.8], [4.52, 0.17, 29.8], [1.46, 2.2, 29.82], [5.94, 1.51, 29.82], [6.38, 5.88, 28.22], [5.83, 2.66, 28.25], [0.28, 7.24, 28.23], [7.21, 4.12, 28.24], [0.18, 0.81, 26.72], [4.52, 0.25, 26.71], [1.4, 2.23, 26.81], [5.96, 1.44, 26.79]], "relaxed_positions_A": [[5.66, 3.78, 6.58], [7.52, 7.55, 8.16], [5.66, 6.03, 8.04], [7.4, 3.78, 7.88], [5.66, 1.52, 8.04], [3.81, 7.55, 8.16], [1.88, 5.67, 7.89], [3.93, 3.77, 7.88], [1.89, 1.88, 7.89], [5.66, 5.68, 9.9], [7.55, 5.67, 9.88], [5.66, 7.55, 10.16], [5.66, 1.86, 9.9], [7.55, 1.87, 9.87], [5.66, 3.77, 9.67], [1.89, 5.62, 9.82], [3.77, 5.67, 9.87], [1.89, 0.0, 9.86], [1.89, 1.93, 9.82], [3.77, 1.87, 9.87], [1.89, 3.77, 9.96], [0.03, 0.0, 11.79], [5.66, 5.54, 11.77], [0.01, 3.78, 11.76], [5.66, 2.01, 11.77], [3.74, 0.0, 11.79], [1.89, 5.69, 11.77], [3.76, 3.78, 11.76], [1.89, 1.85, 11.77], [5.66, 5.66, 13.66], [0.0, 5.66, 13.66], [5.66, 0.0, 13.66], [5.66, 1.89, 13.66], [0.0, 1.89, 13.66], [5.66, 3.77, 13.66], [1.89, 5.66, 13.66], [3.77, 5.66, 13.66], [1.89, 0.0, 13.66], [1.89, 1.89, 13.66], [3.77, 1.89, 13.66], [1.89, 3.77, 13.66], [0.0, 0.0, 15.55], [5.66, 5.66, 15.55], [0.0, 3.77, 15.55], [5.66, 1.89, 15.55], [3.77, 0.0, 15.55], [1.89, 5.66, 15.55], [3.77, 3.77, 15.55], [1.89, 1.89, 15.55], [5.66, 5.66, 17.43], [0.0, 5.66, 17.43], [5.66, 0.0, 17.43], [5.66, 1.89, 17.43], [0.0, 1.89, 17.43], [5.66, 3.77, 17.43], [1.89, 5.66, 17.43], [3.77, 5.66, 17.43], [1.89, 0.0, 17.43], [1.89, 1.89, 17.43], [3.77, 1.89, 17.43], [1.89, 3.77, 17.43], [0.0, 0.0, 19.32], [5.66, 5.66, 19.32], [0.0, 3.77, 19.32], [5.66, 1.89, 19.32], [3.77, 0.0, 19.32], [1.89, 5.66, 19.32], [3.77, 3.77, 19.32], [1.89, 1.89, 19.32], [5.68, 5.63, 21.23], [0.01, 5.71, 21.24], [5.63, 7.55, 21.29], [5.64, 1.92, 21.2], [7.55, 1.86, 21.28], [5.71, 3.78, 21.1], [1.88, 5.7, 21.21], [3.77, 5.64, 21.25], [1.92, 7.54, 21.1], [1.91, 1.85, 21.21], [3.77, 1.91, 21.13], [1.85, 3.79, 21.3], [7.55, 0.11, 23.11], [5.66, 5.4, 23.2], [0.04, 3.74, 23.08], [5.43, 2.06, 23.13], [3.86, 0.04, 23.07], [1.92, 5.93, 23.3], [3.74, 3.78, 23.06], [2.04, 1.65, 23.13], [5.82, 5.62, 25.09], [7.49, 5.0, 25.33], [5.76, 7.43, 24.6], [5.62, 1.94, 25.04], [7.44, 2.08, 24.64], [1.59, 5.74, 25.11], [4.92, 3.84, 25.28], [1.14, 7.51, 25.34], [1.9, 1.9, 25.05], [3.69, 1.22, 25.28], [2.05, 3.73, 24.61], [2.84, 2.03, 43.69], [1.97, 6.67, 43.69], [3.99, 3.46, 43.86], [3.4, 0.27, 43.85], [3.85, 4.57, 42.38], [0.75, 3.91, 42.38], [5.22, 5.95, 42.36], [2.12, 5.28, 42.36], [2.62, 2.05, 40.76], [2.0, 6.45, 40.76], [4.01, 3.51, 40.78], [3.46, 0.29, 40.78], [3.88, 4.57, 39.21], [0.74, 3.93, 39.21], [5.23, 5.96, 39.22], [2.13, 5.29, 39.22], [2.62, 2.06, 37.66], [2.0, 6.45, 37.66], [4.02, 3.5, 37.66], [3.45, 0.3, 37.65], [3.88, 4.57, 36.09], [0.74, 3.93, 36.09], [5.24, 5.96, 36.09], [2.14, 5.3, 36.09], [2.62, 2.06, 34.53], [2.0, 6.45, 34.53], [4.02, 3.5, 34.53], [3.45, 0.3, 34.53], [3.88, 4.57, 32.96], [0.74, 3.93, 32.96], [5.24, 5.96, 32.96], [2.14, 5.3, 32.96], [2.62, 2.07, 31.4], [2.02, 6.45, 31.39], [4.03, 3.51, 31.4], [3.46, 0.31, 31.4], [3.89, 4.56, 29.84], [0.73, 3.95, 29.84], [5.23, 5.97, 29.83], [2.15, 5.28, 29.83], [2.62, 2.08, 28.29], [2.05, 6.45, 28.26], [4.06, 3.47, 28.3], [3.43, 0.33, 28.28], [3.97, 4.52, 26.77], [0.78, 3.96, 26.78], [5.09, 6.02, 26.76], [2.24, 5.23, 26.75], [6.61, 5.8, 43.69], [5.74, 2.89, 43.69], [0.21, 7.23, 43.86], [7.17, 4.04, 43.85], [0.08, 0.8, 42.38], [4.52, 0.13, 42.38], [1.45, 2.17, 42.36], [5.89, 1.5, 42.36], [6.39, 5.83, 40.76], [5.77, 2.68, 40.76], [0.24, 7.29, 40.78], [7.24, 4.07, 40.78], [0.1, 0.79, 39.21], [4.52, 0.16, 39.21], [1.45, 2.18, 39.22], [5.9, 1.51, 39.22], [6.39, 5.83, 37.66], [5.78, 2.68, 37.66], [0.24, 7.28, 37.66], [7.23, 4.08, 37.65], [0.11, 0.79, 36.09], [4.52, 0.16, 36.09], [1.46, 2.18, 36.09], [5.91, 1.52, 36.09], [6.39, 5.83, 34.53], [5.78, 2.68, 34.53], [0.24, 7.28, 34.53], [7.23, 4.08, 34.53], [0.11, 0.79, 32.96], [4.52, 0.16, 32.96], [1.46, 2.18, 32.96], [5.91, 1.52, 32.96], [6.4, 5.84, 31.4], [5.79, 2.68, 31.4], [0.26, 7.28, 31.4], [7.23, 4.09, 31.4], [0.12, 0.78, 29.83], [4.51, 0.17, 29.84], [1.45, 2.2, 29.85], [5.93, 1.51, 29.85], [6.37, 5.87, 28.25], [5.82, 2.66, 28.27], [0.27, 7.25, 28.26], [7.2, 4.12, 28.26], [0.17, 0.81, 26.75], [4.5, 0.26, 26.74], [1.4, 2.23, 26.83], [5.95, 1.44, 26.81]], "largest_force_eV_per_A": 0.069}, "notes_on_the_results": {"warnings": ["LaAlO₃'s bare levels, and so the dipole, are those of its partly filled plane, and may be far from a real surface's. So may the line-up, where the crystals hardly bond.", "The joined cell has rearranged, moving an atom of O in LaAlO₃ by 2.2 Å, and another search could end elsewhere."]}, "run_times": ["structure search with the learned potential PET-MAD and D3 (196 atoms): 867 s on 16 vCPUs (AMD EPYC).", "r²SCAN+rVV10 potentials and edges of a bulk crystal in our DFT code, 2 runs (5 to 8 atoms): 4 to 5 s each on 16 vCPUs (AMD EPYC).", "HSE06 band edges of a bulk crystal in our DFT code, 2 runs (5 to 8 atoms): 5 to 7 s each on 16 vCPUs (AMD EPYC).", "r²SCAN+rVV10 relaxation of a slab in our DFT code, 7 runs (96 to 196 atoms): 34 to 254 s each on 16 vCPUs (AMD EPYC, Intel Xeon).", "r²SCAN+rVV10 single point of a slab in our DFT code, 7 runs (96 to 196 atoms): 31 to 224 s each on 16 vCPUs (AMD EPYC)."]}